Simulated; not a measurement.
{"material": "R-3c AlF₃(01-12) on P-6m2 InSe(0001)", "family": "junctions of semiconductors and insulators", "design": {"substrate": "InSe P-6m2", "film": "AlF3", "fit": 1}, "method": "One abrupt interface between two stoichiometric slabs in vacuum, at 0 K, with the film strained to the substrate. Indices are on the axes of each space group's standard setting. Each crystal was relaxed beforehand in r²SCAN+rVV10 in VASP. The learned potential PET-MAD ranked its faces and endings, and with D3 chose the arrangement, and but for magnetic metals and some other magnets set the film's thinning and inner displacements and each slab's far face, which DFT holds as they are. r²SCAN+rVV10 in our DFT code (PAW, 480 eV, dipole correction) relaxed up to 6 Å on each side of the interface, and the same atoms of each slab alone, for up to three pairs of endings. The values are those of the pair with the highest work of separation less the cost of its two cuts, which is the potential's less what the bare slabs gain in DFT. Band edges are those of the unstrained bulk crystals in HSE06, plus any spin–orbit shift from r²SCAN in VASP, lined up by the atoms' potentials in each slab's middle, and followed to the interface along any field there.", "check_against_measurements": {"summary": "The valence offsets were compared with published measurements on 103 pairs, whatever face was measured, and the conduction offsets on 40, many of them derived from measured gaps. They were 0.91 and 0.93 eV off (root mean square). Half of the valence offsets were within 0.38 eV, but 19 missed by over 1 eV, and the worst by 3.9 eV. Sorted afterwards, those with a face that is said to be made neutral by a partly filled plane, or with a warning of a field, did no better than predicting no change, and those with a gap of over 6 eV were about 1.2 eV off. The work and the dipole are unchecked. About a fifth of the library was added after this comparison: most of its magnets, ordered alloys and semimetals, every crystal of over 24 atoms, and those with Pr, Nd or a noble gas.", "properties": {"valence offset": {"bar": "missed, with a mean error in a change of 0.92 eV, against a bar of 0.35 and 1.76 for predicting no change", "least_change_taken_as_resolved": "0.95 eV"}, "conduction offset": {"bar": "missed, with a mean error in a change of 0.70 eV, against a bar of 0.35 and 1.42 for predicting no change", "least_change_taken_as_resolved": "0.95 eV"}}}, "known_limit": "Our DFT code often warns that a k-mesh, which is shifted off Γ, lacks the crystal's symmetry. For 107 bulk crystals with that warning, the HSE06 gaps were within 0.1 eV of VASP's. Its effect on the slabs is untested.", "warnings": ["Nothing tests how far the two crystals would react in time, or whether this interface could be grown. Other faces, endings or oxygen contents can give very different values."], "caution": "Some of these results are doubtful; see the notes after them.", "substrate": {"formula": "InSe", "space_group": "P-6m2", "lattice_lengths_A": [4.026, 4.026, 16.891], "face": "(0001)", "cells_in_the_ending": 1, "outer_planes_before_relaxing": "Se, In at 1.3 Å", "on_the_relaxed_bare_face": "each element's outermost atom lies at a depth of 0.0 Å for Se and 1.3 Å for In", "hse06_gap_eV": 1.1, "r2scan_rvv10_gap_without_spin_orbit_coupling_eV": 0.79, "spin_orbit_coupling_included": true, "bare_ionisation_energy_eV": 5.66, "bare_electron_affinity_eV": 4.56}, "film": {"formula": "AlF3", "space_group": "R-3c", "lattice_lengths_A": [4.795, 4.795, 12.48], "face": "(01-12)", "cells_in_the_ending": 1, "outer_planes_before_relaxing": "F, F₂ at 1.4 Å, Al₂ at 1.7 Å, F₂ at 2.1 Å (the cut goes through a plane of F₂, and leaves it partly filled, with F)", "on_the_relaxed_bare_face": "each element's outermost atom lies at a depth of 0.0 Å for F and 1.6 Å for Al", "note": "The lattice lengths are the unstrained crystal's, and the bare levels the strained film's.", "hse06_gap_eV": 10.75, "r2scan_rvv10_gap_without_spin_orbit_coupling_eV": 9.22, "spin_orbit_coupling_included": false, "bare_ionisation_energy_eV": 13.53, "bare_electron_affinity_eV": 2.78}, "fit": "3 cells of AlF₃(01-12) on 5 of InSe(0001), with [20-2-1] along [1-100], in 70.2 Å² and 224 atoms; the film is strained by +1.6% and −3.9% in the plane and +0.0% along its normal", "values": {"valence_offset_eV": -7.78, "conduction_offset_eV": 1.86, "work_of_separation_J_per_m2": 0.19, "shortest_distance_across_A": 3.0, "interface_dipole_eV": 0.08, "alignment": "straddling (type I), with the lower conduction edge in InSe and the higher valence edge in InSe"}, "standard_errors": {}, "definitions": {"valence_offset_eV": "The film's valence edge less the substrate's.", "conduction_offset_eV": "The film's conduction edge less the substrate's.", "work_of_separation_J_per_m2": "The energy to part the interface into two relaxed slabs, with the film still strained.", "shortest_distance_across_A": "The shortest distance between an atom of the substrate and one of the film.", "interface_dipole_eV": "How far joining raises the film's levels against the substrate's, from where a common vacuum level puts them."}, "search": ["the learned potential PET-MAD, with D3's dispersion, relaxed 32 placings, and has a work of separation of 0.27 J/m² for this one", "InSe ends, before relaxing and in one cell of its face, in Se, In at 1.3 Å", "AlF₃ ends, before relaxing and in one cell of its face, in F, F₂ at 1.4 Å, Al₂ at 1.7 Å, F₂ at 2.1 Å (the cut goes through a plane of F₂, and leaves it partly filled, with F)"], "other_endings": [], "bonding": "shortest distance across 3.00 Å (F–Se, the film's atom first); contacts within 1.17 times their covalent radii and 0.7 Å of both atoms' shortest: none", "structure": {"cell_A": [[0.0, 6.973, 0.0], [-10.065, -3.487, 0.0], [0.0, 0.0, 67.2]], "symbols": "Se In In Se Se In In Se Se In In Se Se In In Se Se In In Se Se In In Se Se In In Se Se In In Se Se In In Se Se In In Se Se In In Se Se In In Se Se In In Se Se In In Se Se In In Se Se In In Se Se In In Se Se In In Se Se In In Se Se In In Se F F F Al Al F F F F F F Al Al F F F F F F Al Al F F F F F F Al Al F F F F F F Al Al F F F F F F Al Al F F F F F F Al Al F F F F F F Al Al F F F F F F Al Al F F F F F F Al Al F F F F F F Al Al F F F F F F Al Al F F F F F F Al Al F F F F F F Al Al F F F F F F Al Al F F F F F F Al Al F F F F F F Al Al F F F F F F Al Al F F F", "substrate_atoms": 80, "positions_from_the_learned_potential_A": [[-8.05, 0.01, 6.72], [-8.05, 2.33, 7.99], [-8.05, 2.32, 10.78], [-8.05, 0.0, 12.05], [-6.04, 1.16, 15.17], [-8.05, 0.0, 16.44], [-8.05, 0.0, 19.23], [-6.04, 1.16, 20.49], [-8.05, 0.0, 23.62], [-8.05, 2.32, 24.88], [-8.05, 2.32, 27.67], [-8.05, 0.0, 28.94], [-6.04, 1.16, 32.06], [-8.05, -0.0, 33.35], [-8.04, -0.03, 36.16], [-6.03, 1.19, 37.34], [-4.02, 0.01, 6.72], [-4.02, 2.33, 7.99], [-4.03, 2.32, 10.78], [-4.03, 0.0, 12.05], [-2.01, 1.16, 15.17], [-4.03, 0.0, 16.44], [-4.03, 0.0, 19.23], [-2.01, 1.16, 20.49], [-4.03, 0.0, 23.62], [-4.03, 2.32, 24.88], [-4.03, 2.32, 27.67], [-4.03, 0.0, 28.94], [-2.01, 1.16, 32.06], [-4.02, 0.01, 33.31], [-4.02, 0.04, 36.08], [-2.05, 1.16, 37.41], [-6.03, 3.49, 6.72], [-6.03, -1.16, 7.99], [-6.04, -1.16, 10.78], [-6.04, 3.49, 12.05], [-4.03, 4.65, 15.17], [-6.04, 3.49, 16.44], [-6.04, 3.49, 19.23], [-4.03, 4.65, 20.49], [-6.04, 3.49, 23.62], [-6.04, -1.16, 24.88], [-6.04, -1.16, 27.67], [-6.04, 3.49, 28.94], [-4.03, 4.65, 32.06], [-6.04, 3.49, 33.32], [-6.05, 3.5, 36.1], [-4.04, 4.7, 37.3], [-10.06, -3.48, 6.72], [-10.06, -1.16, 7.99], [-10.06, -1.16, 10.78], [0.0, 0.0, 12.05], [-8.05, -2.32, 15.17], [0.0, 0.0, 16.44], [0.0, 0.0, 19.23], [-8.05, -2.32, 20.49], [0.0, 0.0, 23.62], [-10.06, -1.16, 24.88], [-10.06, -1.16, 27.67], [0.0, 0.0, 28.94], [-8.05, -2.32, 32.06], [-0.0, 6.97, 33.37], [-0.02, 6.94, 36.2], [-8.05, -2.36, 37.39], [-2.01, 3.49, 6.72], [-2.01, 5.82, 7.99], [-2.01, 5.81, 10.78], [-2.01, 3.49, 12.05], [0.0, 4.65, 15.17], [-2.01, 3.49, 16.44], [-2.01, 3.49, 19.23], [0.0, 4.65, 20.49], [-2.01, 3.49, 23.62], [-2.01, 5.81, 24.88], [-2.01, 5.81, 27.67], [-2.01, 3.49, 28.94], [0.0, 4.65, 32.06], [-2.01, 3.48, 33.34], [-2.03, 3.46, 36.13], [-0.01, 4.58, 37.39], [-1.98, 6.01, 60.48], [-9.61, -2.93, 59.04], [-7.62, 2.66, 59.22], [-2.51, 5.84, 58.9], [-9.22, 2.41, 58.55], [-8.94, 0.67, 58.53], [-0.84, 5.49, 58.3], [-8.86, 2.82, 56.91], [-9.65, -1.29, 57.05], [-9.73, 0.83, 55.57], [-0.96, 6.46, 55.65], [-9.36, 2.57, 55.2], [-2.65, -0.92, 55.29], [-8.99, -2.65, 54.92], [-7.69, 2.19, 54.84], [-2.34, -0.52, 53.51], [-9.8, 2.32, 53.51], [-9.86, -2.52, 52.1], [-7.81, 3.1, 52.18], [-2.78, -0.77, 51.78], [-9.49, 2.71, 51.78], [-9.12, 0.98, 51.46], [-1.11, 5.81, 51.38], [-9.18, 3.1, 50.05], [-9.94, -1.03, 50.05], [-9.99, 1.1, 48.65], [-1.23, -0.25, 48.72], [-9.62, 2.85, 48.32], [-2.91, -0.63, 48.33], [-9.25, -2.37, 48.0], [-7.95, 2.46, 47.93], [-2.6, -0.25, 46.6], [-0.0, 6.09, 46.6], [-0.1, 1.25, 45.15], [-8.12, 3.41, 45.26], [-3.07, -0.49, 44.92], [-9.79, 3.0, 44.83], [-9.41, 1.26, 44.52], [-1.41, 6.09, 44.43], [-9.51, 3.35, 43.02], [-0.24, 2.8, 43.2], [-0.13, 4.93, 41.41], [-1.54, 0.07, 41.7], [-9.89, 3.26, 41.19], [-9.92, -0.28, 41.57], [-9.48, -1.91, 41.09], [-8.14, 2.94, 40.86], [-0.27, 6.7, 39.57], [-8.69, -0.97, 60.48], [-6.26, 0.55, 59.04], [-4.27, -0.83, 59.22], [-9.22, -1.13, 58.9], [-5.86, -1.08, 58.55], [-5.58, 4.16, 58.53], [-7.55, -1.48, 58.3], [-5.5, -0.67, 56.91], [-6.29, 2.2, 57.05], [-6.38, 4.32, 55.57], [-7.67, -0.51, 55.65], [-6.01, -0.91, 55.2], [-9.36, -0.92, 55.29], [-5.63, 0.84, 54.92], [-4.33, -1.3, 54.84], [-9.05, -0.52, 53.51], [-6.45, -1.16, 53.51], [-6.51, 0.97, 52.1], [-4.45, -0.38, 52.18], [-9.49, -0.77, 51.78], [-6.14, -0.77, 51.78], [-5.76, 4.46, 51.46], [-7.82, -1.16, 51.38], [-5.82, -0.38, 50.05], [-6.58, 2.46, 50.05], [-6.64, 4.59, 48.65], [-7.94, -0.25, 48.72], [-6.27, -0.63, 48.32], [-9.62, -0.63, 48.33], [-5.9, 1.11, 48.0], [-4.6, -1.02, 47.93], [-9.31, -0.25, 46.6], [-6.71, -0.89, 46.6], [-6.81, 1.25, 45.18], [-4.75, -0.08, 45.27], [-9.78, -0.48, 44.92], [-6.43, -0.49, 44.85], [-6.06, 4.74, 44.52], [-8.12, -0.87, 44.44], [-6.11, -0.11, 43.07], [-6.95, 2.75, 43.21], [-6.85, -2.05, 41.59], [-8.25, 0.14, 41.9], [-6.58, -0.24, 41.28], [-6.57, 3.19, 41.59], [-6.17, 1.55, 41.09], [-4.83, -0.55, 40.85], [-7.2, -0.39, 39.71], [-5.34, 2.52, 60.48], [-2.9, 4.04, 59.04], [-0.91, 2.66, 59.22], [-5.87, 2.36, 58.9], [-2.51, 2.41, 58.55], [-2.23, 0.67, 58.53], [-4.19, 2.0, 58.3], [-2.15, 2.82, 56.91], [-2.94, 5.68, 57.05], [-3.02, 0.83, 55.57], [-4.32, 2.97, 55.65], [-2.65, 2.57, 55.2], [-6.01, 2.57, 55.29], [-2.28, 4.32, 54.92], [-0.98, 2.19, 54.84], [-5.69, 2.96, 53.51], [-3.09, 2.32, 53.51], [-3.15, 4.45, 52.1], [-1.1, 3.1, 52.18], [-6.14, 2.71, 51.78], [-2.78, 2.71, 51.78], [-2.41, 0.98, 51.46], [-4.46, 2.33, 51.38], [-2.47, 3.1, 50.05], [-3.23, -1.03, 50.05], [-3.28, 1.1, 48.65], [-4.59, 3.24, 48.72], [-2.91, 2.85, 48.32], [-6.27, 2.85, 48.33], [-2.54, 4.6, 48.0], [-1.24, 2.46, 47.93], [-5.96, 3.24, 46.6], [-3.36, 2.6, 46.6], [-3.46, 4.73, 45.19], [-1.4, 3.4, 45.28], [-6.43, 3.0, 44.92], [-3.08, 3.0, 44.85], [-2.71, 1.25, 44.52], [-4.77, 2.61, 44.44], [-2.78, 3.39, 43.07], [-3.57, -0.77, 43.2], [-3.52, 1.4, 41.67], [-4.89, 3.59, 41.81], [-3.2, 3.19, 41.27], [-3.24, -0.34, 41.57], [-2.86, 5.0, 41.04], [-1.45, 2.9, 40.9], [-3.73, 2.92, 39.69]], "relaxed_positions_A": [[-8.05, 0.01, 6.72], [-8.05, 2.33, 7.99], [-8.05, 2.32, 10.78], [-8.05, 0.0, 12.05], [-6.04, 1.16, 15.17], [-8.05, 0.0, 16.44], [-8.05, 0.0, 19.23], [-6.04, 1.16, 20.49], [-8.05, 0.0, 23.62], [-8.05, 2.32, 24.88], [-8.05, 2.32, 27.67], [-8.05, 0.0, 28.94], [-6.04, 1.16, 32.06], [-8.05, -0.0, 33.33], [-8.02, -0.01, 36.13], [-6.01, 1.21, 37.36], [-4.02, 0.01, 6.72], [-4.02, 2.33, 7.99], [-4.03, 2.32, 10.78], [-4.03, 0.0, 12.05], [-2.01, 1.16, 15.17], [-4.03, 0.0, 16.44], [-4.03, 0.0, 19.23], [-2.01, 1.16, 20.49], [-4.03, 0.0, 23.62], [-4.03, 2.32, 24.88], [-4.03, 2.32, 27.67], [-4.03, 0.0, 28.94], [-2.01, 1.16, 32.06], [-4.02, 0.01, 33.3], [-4.03, 0.05, 36.06], [-2.03, 1.17, 37.38], [-6.03, 3.49, 6.72], [-6.03, -1.16, 7.99], [-6.04, -1.16, 10.78], [-6.04, 3.49, 12.05], [-4.03, 4.65, 15.17], [-6.04, 3.49, 16.44], [-6.04, 3.49, 19.23], [-4.03, 4.65, 20.49], [-6.04, 3.49, 23.62], [-6.04, -1.16, 24.88], [-6.04, -1.16, 27.67], [-6.04, 3.49, 28.94], [-4.03, 4.65, 32.06], [-6.04, 3.49, 33.31], [-6.03, 3.51, 36.08], [-4.04, 4.72, 37.33], [-10.06, -3.48, 6.72], [-10.06, -1.16, 7.99], [-10.06, -1.16, 10.78], [0.0, 0.0, 12.05], [-8.05, -2.32, 15.17], [0.0, 0.0, 16.44], [0.0, 0.0, 19.23], [-8.05, -2.32, 20.49], [0.0, 0.0, 23.62], [-10.06, -1.16, 24.88], [-10.06, -1.16, 27.67], [0.0, 0.0, 28.94], [-8.05, -2.32, 32.06], [-0.0, 6.97, 33.35], [-0.01, 6.95, 36.16], [-8.05, -2.35, 37.38], [-2.01, 3.49, 6.72], [-2.01, 5.82, 7.99], [-2.01, 5.81, 10.78], [-2.01, 3.49, 12.05], [0.0, 4.65, 15.17], [-2.01, 3.49, 16.44], [-2.01, 3.49, 19.23], [0.0, 4.65, 20.49], [-2.01, 3.49, 23.62], [-2.01, 5.81, 24.88], [-2.01, 5.81, 27.67], [-2.01, 3.49, 28.94], [0.0, 4.65, 32.06], [-2.01, 3.49, 33.32], [-2.03, 3.49, 36.11], [0.01, 4.59, 37.38], [-1.98, 6.01, 60.46], [-9.62, -2.93, 59.02], [-7.62, 2.66, 59.2], [-2.52, 5.85, 58.89], [-9.22, 2.41, 58.53], [-8.94, 0.67, 58.51], [-0.84, 5.49, 58.28], [-8.86, 2.82, 56.89], [-9.65, -1.29, 57.03], [-9.74, 0.84, 55.55], [-0.96, 6.46, 55.63], [-9.37, 2.58, 55.19], [-2.66, -0.91, 55.27], [-8.99, -2.64, 54.9], [-7.69, 2.19, 54.82], [-2.34, -0.52, 53.49], [-9.81, 2.33, 53.49], [-9.87, -2.52, 52.08], [-7.81, 3.11, 52.16], [-2.78, -0.77, 51.76], [-9.49, 2.72, 51.76], [-9.12, 0.98, 51.44], [-1.11, 5.82, 51.37], [-9.18, 3.11, 50.03], [-9.94, -1.02, 50.04], [-10.0, 1.11, 48.63], [-1.23, -0.24, 48.71], [-9.63, 2.86, 48.31], [-2.92, -0.63, 48.31], [-9.25, -2.37, 47.99], [-7.96, 2.47, 47.91], [-2.61, -0.24, 46.58], [-0.01, 6.09, 46.58], [-0.09, 1.25, 45.15], [-8.11, 3.4, 45.26], [-3.07, -0.49, 44.88], [-9.78, 3.0, 44.8], [-9.41, 1.26, 44.53], [-1.41, 6.09, 44.44], [-9.5, 3.35, 43.04], [-0.22, 2.8, 43.18], [-0.12, 4.92, 41.48], [-1.54, 0.06, 41.77], [-9.91, 3.25, 41.19], [-9.9, -0.29, 41.53], [-9.49, -1.93, 41.09], [-8.16, 2.93, 40.87], [-0.36, 6.66, 39.6], [-8.69, -0.96, 60.46], [-6.26, 0.56, 59.02], [-4.27, -0.82, 59.2], [-9.23, -1.13, 58.89], [-5.87, -1.08, 58.53], [-5.59, 4.16, 58.51], [-7.55, -1.48, 58.28], [-5.51, -0.67, 56.89], [-6.3, 2.2, 57.03], [-6.38, 4.32, 55.55], [-7.67, -0.51, 55.63], [-6.01, -0.91, 55.19], [-9.37, -0.91, 55.27], [-5.63, 0.84, 54.9], [-4.33, -1.3, 54.82], [-9.05, -0.52, 53.49], [-6.45, -1.16, 53.49], [-6.51, 0.97, 52.08], [-4.46, -0.38, 52.16], [-9.49, -0.77, 51.76], [-6.14, -0.77, 51.76], [-5.77, 4.47, 51.44], [-7.82, -1.16, 51.37], [-5.83, -0.38, 50.03], [-6.58, 2.46, 50.04], [-6.64, 4.6, 48.63], [-7.94, -0.24, 48.71], [-6.27, -0.63, 48.31], [-9.63, -0.63, 48.31], [-5.9, 1.12, 47.99], [-4.6, -1.02, 47.91], [-9.32, -0.24, 46.58], [-6.72, -0.88, 46.58], [-6.8, 1.25, 45.16], [-4.75, -0.09, 45.26], [-9.78, -0.48, 44.88], [-6.42, -0.48, 44.81], [-6.05, 4.74, 44.53], [-8.12, -0.88, 44.44], [-6.11, -0.11, 43.06], [-6.93, 2.77, 43.18], [-6.84, -2.05, 41.6], [-8.24, 0.11, 41.9], [-6.58, -0.25, 41.24], [-6.56, 3.18, 41.54], [-6.17, 1.54, 41.08], [-4.83, -0.56, 40.86], [-7.21, -0.41, 39.7], [-5.34, 2.53, 60.46], [-2.91, 4.04, 59.02], [-0.91, 2.66, 59.2], [-5.87, 2.36, 58.89], [-2.51, 2.41, 58.53], [-2.23, 0.67, 58.51], [-4.19, 2.01, 58.28], [-2.15, 2.82, 56.89], [-2.94, 5.69, 57.03], [-3.03, 0.84, 55.55], [-4.32, 2.98, 55.63], [-2.66, 2.58, 55.19], [-6.01, 2.57, 55.27], [-2.28, 4.33, 54.9], [-0.98, 2.19, 54.82], [-5.7, 2.97, 53.49], [-3.1, 2.33, 53.49], [-3.16, 4.46, 52.08], [-1.1, 3.11, 52.16], [-6.14, 2.72, 51.76], [-2.78, 2.72, 51.76], [-2.41, 0.98, 51.44], [-4.47, 2.33, 51.37], [-2.47, 3.11, 50.03], [-3.23, -1.02, 50.04], [-3.29, 1.11, 48.63], [-4.59, 3.24, 48.71], [-2.92, 2.86, 48.31], [-6.27, 2.86, 48.31], [-2.54, 4.6, 47.99], [-1.25, 2.47, 47.91], [-5.96, 3.24, 46.58], [-3.36, 2.6, 46.58], [-3.45, 4.73, 45.18], [-1.39, 3.39, 45.27], [-6.43, 3.0, 44.89], [-3.07, 3.0, 44.81], [-2.71, 1.26, 44.52], [-4.76, 2.61, 44.44], [-2.77, 3.39, 43.06], [-3.57, -0.76, 43.18], [-3.49, 1.39, 41.68], [-4.88, 3.57, 41.8], [-3.2, 3.18, 41.24], [-3.23, -0.34, 41.53], [-2.85, 4.99, 41.03], [-1.45, 2.9, 40.91], [-3.74, 2.89, 39.68]], "largest_force_eV_per_A": 0.081}, "notes_on_the_results": {"warnings": ["AlF₃'s bare levels, and so the dipole, are those of its partly filled plane, and may be far from a real surface's. So may the line-up, where the crystals hardly bond."]}, "run_times": ["structure search with the learned potential PET-MAD and D3 (224 atoms): 833 s on 16 vCPUs (AMD EPYC).", "r²SCAN+rVV10 potentials and edges of a bulk crystal in our DFT code, 2 runs (8 atoms): 7 to 9 s each on 16 vCPUs (AMD EPYC).", "HSE06 band edges of a bulk crystal in our DFT code, 2 runs (8 atoms): 10 s each on 16 vCPUs (AMD EPYC, Intel Xeon).", "r²SCAN+rVV10 relaxation of a slab in our DFT code, 4 runs (80 to 224 atoms): 95 to 3,882 s each on 16 vCPUs (AMD EPYC, Intel Xeon).", "r²SCAN+rVV10 single point of a slab in our DFT code, 3 runs (80 to 224 atoms): 77 to 333 s each on 16 vCPUs (AMD EPYC, Intel Xeon)."]}